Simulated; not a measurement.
{"film": "amorphous In–Hf–Zn oxide (In:Hf:Zn = 3:1:2)", "defect": "an oxygen vacancy", "series": "Oxygen vacancies in amorphous In–Hf–Zn oxide (In:Hf:Zn = 3:1:2), from site to site", "method": "Plane-wave PAW DFT in our DFT code, at the one k-point (¼, ¼, ¼) and at the film's own fixed lattice. r²SCAN found the structures, with the middle of a smooth cutoff at 330 eV in the searches and then at 540 eV. HSE06, DD-PBE0 and HISS are single points at those structures, at 510 eV. DD-PBE0 has 1/ε∞ = 0.251 of exact exchange, by the film's calculated ε∞, and HISS is a double range-separated hybrid. An even number of electrons was relaxed without spin, and then tested for a lower magnetic state in r²SCAN, but in the hybrids only at saddles with a narrow gap. \"HSE06, relaxed\" is no single point, but has each structure converged again in HSE06. At each charge DFT relaxed starting structures about the site, and for a full shell that stayed there a learned potential proposed more. The lowest form at the site was taken, which needn't be the lowest in the cell. Where hops were searched, it then settled, step by step, into any lower minimum that it reaches with its electrons kept, either over less than 0.2 eV or, if that minimum is no hop away, by a way no higher than its lowest hop. Values are for the settled form unless they say otherwise. A vacancy lies at that O site of the perfect film which is left over when all O are matched to those by the least movement, so it can move while trapped electrons stay on some of the same metals. An ionised one often settles at another site, and its main level then includes that move. Annealing, which wasn't done, would let an ionised one find lower sites and the glass close up further about it, and so raise its levels. Where no other start held two electrons, some moved metals or an O by 1 to 3 Å to make room for them, and how fast such a form arises is unknown. A hop moves an O or H by over 1.5 Å to another site, or changes what an H is bonded to. It keeps any trapped electrons at every minimum and saddle on its way, and in r²SCAN has a barrier back of at least 0.15 eV. Its barrier is r²SCAN's highest saddle over the start, with no zero-point energy or correction for images. Where it has several, those within 0.1 eV of that one were tested too, and some lower ones, as where its prefactor is large. Its rate adds the waiting time over any of them that lengthens the wait by a quarter or more in some method. An untested one may still be the slowest. A rate is along that one way, and counts no time in any minimum but the start. A hop's end may fall further. A single hop may be undone, so these aren't the activation energies of diffusion. Climbing-image nudged elastic bands (NEBs) ran towards the likeliest neighbouring minima. A saddle was sought at each hump, and any that converged was relaxed down both sides, until saddles, or NEBs with no hump, joined the two ends, or a few rounds had run. The lowest hops found are given, with each sort of end in turn. Rates are from harmonic transition-state theory with quantum modes and no thermal expansion, times Skodje and Truhlar's tunnelling factor for a parabolic barrier. A prefactor is one saddle's rate divided by exp(−barrier/kT), so it includes the zero-point energy, which the barrier leaves out. Every method's rate has r²SCAN's prefactor, in which any other mode within 15 cm⁻¹ of zero counts as 15. The modes are the whole cell's, at the lower cutoff. Structures and charges are r²SCAN's. A metal counts as bonded to O and to H within 2.65 and 2.45 Å for In, 2.75 and 2.45 Å for Hf and 2.5 and 2.25 Å for Zn. A bond to O is broken or made if it passes that by 0.15 Å on both sides. Coordinates are in Å from the O, the vacant site, the H or the middle of two H.", "film's_making": "The film is modelled by 6 cubic and periodic cells of 145 atoms, with no surface and no hydrogen of their own. They're fully oxidised (In at +3, Hf at +4, Zn at +2), so no cation dopes them, and they have no carriers. A learned potential cooled each from a melt, at 30 K/ps from 1,900 to 700 K, at no pressure. Its cations began mixed at random, and cells so small can't show whether they would separate. 1 more of this film's cells was dropped for beginning to crystallise. r²SCAN relaxed the cells to zero pressure, though a cube keeps a shear stress, mostly of 1 to 2 GPa, and aged them: it put a vacancy (neutral, and +2) or a proton at each O, or a hydride beside each metal atom, relaxed, undid that and relaxed again, and kept forms that were over 0.04 eV lower with no O–O or metal–metal bond. A wider search can still find lower ones. A sputtered or ALD film isn't made so, and its structure may differ.", "known_errors": "A random sample of defects was repeated, across some tens of amorphous oxides of In or Sn with various other cations. At the same structures, 55 r²SCAN barriers differed in VASP by 0.04 eV (root mean square; 5% of their mean). Against the RPA at the same structures, 227 barriers differed by 14% of their mean in r²SCAN, 8% in HSE06, 7% in DD-PBE0 and 18% in HISS (root mean squares). On average r²SCAN's were 7% lower, and HISS's 7% higher. The following tests are of the same methods in amorphous In–Ga–Zn oxides, and not in this film. At 34 sites r²SCAN's search was repeated with twice the effort and another seed. Of their 50 lowest barriers, 37 stayed within 0.05 eV. The rest moved by a median of 24%, and three several-fold, mostly as the defect began in another form. At the full cutoff and with opposite finite differences, 12 hops' r²SCAN prefactors moved by 0.08 of a decade (root mean square; 20%), but the harmonic approximation itself wasn't tested. Converged again in cells eight times as large, in r²SCAN at the lower cutoff, 61 barriers moved by 0.10 eV (root mean square; 12% of their mean), and most where the defect rearranges the film widely. Nine more had saddles whose filled level lay over r²SCAN's conduction edge or within 0.3 eV of it, and at least four of those ionised. Even with their electrons kept at the defect, the nine fell by 25% on average (17% in HSE06 at those structures), and two by over 75%. ", "lab_check": "Nothing that this method gives for defects in this film has been checked against measurements. Against six measured amorphous oxides with Sn or Mg, HSE06's gaps were on average 31% too narrow, and HISS's and DD-PBE0's 12 and 15% off (root mean squares). What follows is of the same method in oxides of In, Ga and Zn alone. We found no measured barrier or rate that is known to be this defect's, so these values are unchecked. Models of films' anneals and transistors' drift that were built on like calculations have missed their tests against measurements.", "cell": {"atoms": "In30 Hf10 Zn20 O85", "side_Å": 12.21, "film's_density_g/cm³": 7.16}, "site": "cell 5, site 60 (In3Zn), an O that was chosen at random, apart from its cell's others", "charges": [{"charge": "+2", "start": {"vacant_O_site_in_the_perfect_film,_which_isn't_the_chosen_one": {"its_metals_(and_how_many_O_each_has)": "Hf at 2.12 Å (6 O), In at 2.13 Å (6 O), In at 2.20 Å (6 O), In at 2.35 Å (7 O)", "Bader_charge_e": -1.32, "electron's_potential_energy_over_the_mean_at_O_eV": 0.44}}, "search": "11 relaxations at neighbouring places, 40 NEBs and 51 saddles", "hops": [{"hop": "the vacancy moves", "saddles_on_the_way": 3, "at_the_highest": "a rearrangement on the way", "film's_change": {"furthest_move": "O by 2.59 Å", "move_over_0.5_Å": "9 O and 2 In", "bonds_broken": "8 In–O, 1 Hf–O and 1 Zn–O", "bonds_made": "8 In–O, 1 Hf–O and 3 Zn–O"}, "saddle": {"its_unstable_mode_moves_most": "O", "moving_O's_metals": "In at 2.02 Å (6 O), In at 2.02 Å (5 O), In at 2.44 Å (6 O)", "atoms_within_3.5_Å_of_the_moving_O_xyz": "O 0.00 0.00 0.00; In 1.03 0.27 1.72; In -1.77 0.93 0.27; O 1.06 -1.20 -1.80; In 1.77 0.84 -1.46; Zn -0.81 -1.28 -2.31; O -1.99 0.40 -1.88; O 2.55 1.15 0.44; O -0.59 1.68 2.22; In 0.96 -2.78 -0.16; O 2.21 -1.61 1.33; O -1.42 2.82 -0.41; O -0.45 -2.96 1.43; O -3.17 -0.25 1.08; O 0.59 1.64 -3.01", "imaginary_wavenumber_cm⁻¹": 108}, "end": {"metals_about_the_emptied_site": "In2Hf"}, "end_over_the_start_eV": {"r²SCAN": -0.91, "HSE06": -1.01, "DD-PBE0": -1.01, "HISS": -1.14, "HSE06, relaxed": -0.95}, "barrier_eV": {"r²SCAN": 0.32, "HSE06": 0.29, "DD-PBE0": 0.29, "HISS": 0.27, "HSE06, relaxed": 0.35}, "barrier's_range_across_methods": {"eV": 0.08, "percent_of_their_mean": 27}, "repeats": [{"method": "Exact exchange with RPA correlation in our DFT code, on r²SCAN's orbitals, with a screening cutoff of 200 eV and at the same k-point and structures. The program warns of so coarse a mesh, but in one InGaZnO₄ cell a 2×2×2 one moved a level and two barriers by under 0.01 eV (about 1% of a barrier).", "barrier_eV": 0.23}], "zero-point_change_eV": 0.0, "other_saddles_that_slow_it": [{"over_r²SCAN's_highest_eV": {"r²SCAN": -0.02, "HSE06": -0.02, "DD-PBE0": -0.02, "HISS": -0.01}, "imaginary_wavenumber_cm⁻¹": 62, "zero-point_change_eV": 0.01, "prefactor_THz": {"100 °C": 0.9, "250 °C": 0.97, "400 °C": 1.0}}], "rates": {"100 °C": {"prefactor_THz": 1.6, "log10_of_the_rate_per_second": {"r²SCAN": 7.6, "HSE06": 8.0, "DD-PBE0": 8.0, "HISS": 8.2, "HSE06, relaxed": 7.2}, "range_in_decades": 1.1}, "250 °C": {"prefactor_THz": 1.6, "log10_of_the_rate_per_second": {"r²SCAN": 8.8, "HSE06": 9.1, "DD-PBE0": 9.1, "HISS": 9.3, "HSE06, relaxed": 8.5}, "range_in_decades": 0.7}, "400 °C": {"prefactor_THz": 1.7, "log10_of_the_rate_per_second": {"r²SCAN": 9.5, "HSE06": 9.7, "DD-PBE0": 9.7, "HISS": 9.9, "HSE06, relaxed": 9.3}, "range_in_decades": 0.6}}, "notes": ["Its rates count the other saddle given too, while the barrier and the prefactor beside them are those of r²SCAN's highest alone. A height over it is from single points at both saddles, as the search left them, with spin tested only at a narrow gap. Relaxed HSE06 takes HSE06's."]}, {"hop": "the vacancy moves", "saddles_on_the_way": 4, "film's_change": {"furthest_move": "O by 1.93 Å", "move_over_0.5_Å": "14 O, 3 Zn and 4 In", "bonds_broken": "10 In–O, 1 Hf–O and 5 Zn–O", "bonds_made": "12 In–O, 2 Hf–O and 4 Zn–O"}, "saddle": {"its_unstable_mode_moves_most": "O", "moving_O's_metals": "Hf at 1.89 Å (6 O), In at 2.02 Å (6 O)", "atoms_within_3.5_Å_of_the_moving_O_xyz": "O 0.00 0.00 0.00; Hf -1.20 -1.21 0.81; In 0.23 1.71 -1.05; O 0.48 -1.87 1.95; O -2.76 -0.08 -0.18; O -0.04 -2.73 -0.48; O 2.02 0.99 -2.04; O -1.18 1.14 -2.57; O 1.06 0.98 2.71; O 2.76 -0.97 1.06; Hf 1.71 -2.60 0.42; O 1.54 2.73 0.43; O -1.67 -0.49 2.68; Zn -0.56 -2.37 -2.18; O 2.46 -1.82 -1.50; O -1.34 3.19 -0.23", "imaginary_wavenumber_cm⁻¹": 48}, "end": {"metals_about_the_emptied_site": "HfZn3"}, "end_over_the_start_eV": {"r²SCAN": 0.13, "HSE06": 0.03, "DD-PBE0": 0.04, "HISS": -0.19, "HSE06, relaxed": 0.09}, "barrier_eV": {"r²SCAN": 0.71, "HSE06": 0.63, "DD-PBE0": 0.63, "HISS": 0.48}, "barrier's_range_across_methods": {"eV": 0.23, "percent_of_their_mean": 38}, "zero-point_change_eV": 0.07, "other_saddles_that_slow_it": [{"over_r²SCAN's_highest_eV": {"r²SCAN": -0.06, "HSE06": 0.02, "DD-PBE0": 0.01, "HISS": 0.12}, "imaginary_wavenumber_cm⁻¹": 98, "zero-point_change_eV": 0.03, "prefactor_THz": {"100 °C": 0.18, "250 °C": 0.21, "400 °C": 0.22}}, {"over_r²SCAN's_highest_eV": {"r²SCAN": -0.1, "HSE06": 0.02, "DD-PBE0": 0.02, "HISS": 0.19}, "imaginary_wavenumber_cm⁻¹": 67, "zero-point_change_eV": 0.0, "prefactor_THz": {"100 °C": 0.81, "250 °C": 0.82, "400 °C": 0.83}}], "rates": {"100 °C": {"prefactor_THz": 0.033, "log10_of_the_rate_per_second": {"r²SCAN": 0.9, "HSE06": 1.9, "DD-PBE0": 1.8, "HISS": 2.6}, "range_in_decades": 1.7}, "250 °C": {"prefactor_THz": 0.046, "log10_of_the_rate_per_second": {"r²SCAN": 3.8, "HSE06": 4.5, "DD-PBE0": 4.4, "HISS": 5.1}, "range_in_decades": 1.3}, "400 °C": {"prefactor_THz": 0.053, "log10_of_the_rate_per_second": {"r²SCAN": 5.3, "HSE06": 5.9, "DD-PBE0": 5.8, "HISS": 6.4}, "range_in_decades": 1.1}}, "notes": ["At the saddle, a run in relaxed HSE06 failed.", "Its rates count the other saddles given too, while the barrier and the prefactor beside them are those of r²SCAN's highest alone. A height over it is from single points at both saddles, as the search left them, with spin tested only at a narrow gap."]}, {"hop": "the vacancy moves", "saddles_on_the_way": 4, "film's_change": {"furthest_move": "O by 2.37 Å", "move_over_0.5_Å": "17 O, 2 Zn and 6 In", "bonds_broken": "14 In–O, 2 Hf–O and 3 Zn–O", "bonds_made": "13 In–O, 2 Hf–O and 6 Zn–O"}, "saddle": {"its_unstable_mode_moves_most": "O", "moving_O's_metals": "Zn at 2.02 Å (5 O), In at 2.14 Å (6 O), In at 2.26 Å (6 O)", "atoms_within_3.5_Å_of_the_moving_O_xyz": "O 0.00 0.00 0.00; Zn -1.29 -0.54 -1.46; In 0.60 0.73 1.92; In 0.61 -2.13 0.47; O -0.76 -2.49 -1.14; O 1.97 -0.94 1.84; O -2.28 1.30 -1.32; In -2.20 1.88 0.76; In 1.87 2.09 -1.06; O 1.65 2.35 0.93; O -0.76 -2.16 2.10; In 2.32 -0.90 -2.26; O -0.85 2.16 2.49; O 2.29 -2.44 -0.75; O 3.27 0.55 -0.91", "imaginary_wavenumber_cm⁻¹": 46}, "end": {"metals_about_the_emptied_site": "In3Zn"}, "end_over_the_start_eV": {"r²SCAN": 0.61, "HSE06": 0.51, "DD-PBE0": 0.52, "HISS": 0.34, "HSE06, relaxed": 0.57}, "barrier_eV": {"r²SCAN": 0.83, "HSE06": 0.77, "DD-PBE0": 0.77, "HISS": 0.67, "HSE06, relaxed": 0.83}, "barrier's_range_across_methods": {"eV": 0.16, "percent_of_their_mean": 21}, "zero-point_change_eV": 0.05, "rates": {"100 °C": {"prefactor_THz": 0.088, "log10_of_the_rate_per_second": {"r²SCAN": -0.2, "HSE06": 0.6, "DD-PBE0": 0.5, "HISS": 1.9, "HSE06, relaxed": -0.3}, "range_in_decades": 2.2}, "250 °C": {"prefactor_THz": 0.11, "log10_of_the_rate_per_second": {"r²SCAN": 3.1, "HSE06": 3.6, "DD-PBE0": 3.6, "HISS": 4.6, "HSE06, relaxed": 3.0}, "range_in_decades": 1.6}, "400 °C": {"prefactor_THz": 0.12, "log10_of_the_rate_per_second": {"r²SCAN": 4.9, "HSE06": 5.3, "DD-PBE0": 5.3, "HISS": 6.1, "HSE06, relaxed": 4.8}, "range_in_decades": 1.2}}}]}, {"charge": "0", "start": {"vacant_O_site_in_the_perfect_film": {"its_metals_(and_how_many_O_each_has)": "In at 2.05 Å (5 O), Zn at 2.14 Å (5 O), In at 2.15 Å (6 O), In at 2.21 Å (6 O)", "Bader_charge_e": -1.31, "electron's_potential_energy_over_the_mean_at_O_eV": -0.32}, "trapped_electrons": {"of_the_highest_filled_level": "In with 3 O has 17% (and gains 0.75 e), In with 4 O has 10% (and gains 0.43 e)", "closest_of_those_metals": "In–In at 2.82 Å, against 3.56 in the perfect film"}}, "search": "14 relaxations at neighbouring places, 27 NEBs and 24 saddles", "ionising": "It can give electrons to the conduction band. In r²SCAN the lowest such way found has its top 1.12 eV over the start. That is only an upper bound, and has no rate, since the band lies well over its true edge at this k-point. That way is lower than any hop that was found at this charge, so in r²SCAN it would probably ionise first.", "hops": [{"hop": "the vacancy moves", "saddles_on_the_way": 2, "film's_change": {"furthest_move": "O by 2.56 Å", "move_over_0.5_Å": "2 O, 2 In and 2 Zn", "bonds_broken": "2 In–O and 3 Zn–O", "bonds_made": "5 In–O and 2 Zn–O"}, "saddle": {"its_unstable_mode_moves_most": "O", "moving_O's_metals": "In at 2.06 Å (4 O), In at 2.13 Å (4 O), In at 2.54 Å (6 O)", "atoms_within_3.5_Å_of_the_moving_O_xyz": "O 0.00 0.00 0.00; In 0.58 -1.74 0.94; In -1.75 0.96 -0.74; In -0.02 1.17 2.26; O 1.74 -0.29 2.02; O -0.33 2.26 -1.92; In -2.59 -0.69 1.34; Zn 2.05 -1.02 -2.01; O 2.48 1.94 0.30; O -1.29 -2.51 1.62; O -2.43 -2.01 -0.96; O -1.24 -0.35 3.05; In 0.93 3.24 -0.51", "imaginary_wavenumber_cm⁻¹": 137}, "end": {"trapped_electrons": {"of_the_highest_filled_level": "In with 4 O has 25% (and gains 0.78 e), Zn with 4 O has 13% (and gains 0.25 e)", "closest_of_those_metals": "In–Zn at 2.75 Å, against 3.43 in the perfect film"}, "metals_about_the_emptied_site": "In3Zn"}, "end_over_the_start_eV": {"r²SCAN": 0.57, "HSE06": 0.66, "DD-PBE0": 0.66, "HISS": 0.77, "HSE06, relaxed": 0.65}, "barrier_eV": {"r²SCAN": 1.56, "HSE06": 1.55, "DD-PBE0": 1.56, "HISS": 1.7, "HSE06, relaxed": 1.55}, "barrier's_range_across_methods": {"eV": 0.15, "percent_of_their_mean": 10}, "repeats": [{"method": "Exact exchange with RPA correlation in our DFT code, on r²SCAN's orbitals, with a screening cutoff of 200 eV and at the same k-point and structures. The program warns of so coarse a mesh, but in one InGaZnO₄ cell a 2×2×2 one moved a level and two barriers by under 0.01 eV (about 1% of a barrier).", "barrier_eV": 1.55}], "zero-point_change_eV": -0.05, "rates": {"100 °C": {"prefactor_THz": 93.0, "log10_of_the_rate_per_second": {"r²SCAN": -7.1, "HSE06": -6.9, "DD-PBE0": -7.1, "HISS": -9.0, "HSE06, relaxed": -6.9}, "range_in_decades": 2.0}, "250 °C": {"prefactor_THz": 84.0, "log10_of_the_rate_per_second": {"r²SCAN": -1.1, "HSE06": -1.0, "DD-PBE0": -1.1, "HISS": -2.4, "HSE06, relaxed": -1.0}, "range_in_decades": 1.5}, "400 °C": {"prefactor_THz": 81.0, "log10_of_the_rate_per_second": {"r²SCAN": 2.2, "HSE06": 2.3, "DD-PBE0": 2.2, "HISS": 1.2, "HSE06, relaxed": 2.3}, "range_in_decades": 1.1}}}], "notes": ["The search went on past any minimum in which its electrons stayed on the same two metals, or in the same lone pair of a Sn, Sb or Ge, and counted that as its own site."]}], "note_on_the_runs": "A run of rough relaxations has up to four, with the time of all and the steps of the longest.", "run_times": ["rough r²SCAN relaxations of a search, in our DFT code, 7 runs (144 atoms): 357 to 1,476 s each on 4 vCPUs (AMD EPYC, Intel Xeon).", "rough r²SCAN bands, with their saddles and descents, in our DFT code, 67 runs (144 atoms): 141 to 5,737 s each on 4 vCPUs (AMD EPYC, Intel Xeon).", "r²SCAN saddle search and single point, in our DFT code, 6 runs (144 atoms): 176 to 651 s each on 8 vCPUs (AMD EPYC, Intel Xeon).", "single points in HSE06, DD-PBE0, HISS, with the search for lower states, in our DFT code, 8 runs (144 atoms): 45 to 64 s each on one H100.", "HSE06 saddle search and single point, in our DFT code, 3 runs (144 atoms): 31 to 39 s each on one H100.", "r²SCAN relaxation and single point, in our DFT code, 4 runs (144 atoms): 192 to 648 s each on 8 vCPUs (AMD EPYC, Intel Xeon).", "HSE06 relaxation and single point, in our DFT code, 4 runs (144 atoms): 21 to 35 s each on one H100.", "the whole cell's rough r²SCAN force constants, by finite differences, in our DFT code, 9 runs (144 atoms): 133 to 160 s each on one H100.", "single point with r²SCAN, then the RPA, in our DFT code, 4 runs (144 atoms): 72 to 77 s each on one H100.", "single points in r²SCAN, HSE06, DD-PBE0, HISS, with the search for lower states, in our DFT code, 6 runs (144 atoms): 46 to 54 s each on one H100."]}